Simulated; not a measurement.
{"series": "Adsorption of SiMe3(NMe2) on rutile TiO₂(110)", "what_changes": "how the surface is ended", "about": "These values are gathered from the members' own records, and the series may have further members that aren't given here. A pair of members is compared in the methods that have both. The methods disagree on it if two put it in opposite orders, each by more than any stated margin, and it's otherwise too close to tell if one is within that margin. Signs are counted likewise. A percentage is null where the mean size is within the margin. Agreement between methods doesn't show that they're right.", "quantities": [{"quantity": "adsorption energy, in eV", "methods_and_checks": ["Plane-wave PAW DFT, with one adsorbate in a periodic slab's cell. A learned potential proposed the poses, r²SCAN+rVV10 relaxed the best, and the other functionals took its lowest structure, which they relaxed again on metals and left as it was elsewhere, so another form may be lower in them. Each value is for the lowest structure found in which the adsorbate stays whole, counted from the clean slab and the free adsorbate, and is negative for binding. A member that reacted in every start, or in effect in its lowest structure, is missing. Reactions weren't searched for and no barrier was calculated, so a member with no remark on a lower product may be only metastable too. Members can also differ in their cell, as each one's coverage shows, and unlike surfaces in their slab's thickness and in how fully they're ended."], "members": [{"member": "bare rutile TiO₂(110)", "note": "0.9 per nm²; N bonded to the surface's Ti at 2.62 Å; its class is unchecked against measurements", "r²SCAN+rVV10": -1.17, "rev-vdW-DF2": -0.92, "RPBE-D3": -1.11, "HSE06-D3": -1.31, "ωB97M-V": -1.26}, {"member": "chlorinated rutile TiO₂(110), with 2.6 terminal Cl and 2.6 bridging Cl per nm²", "note": "0.9 per nm²; C partly bonded to the surface's Ti at 2.90 Å; its class is unchecked against measurements; its own record has a doubt", "r²SCAN+rVV10": -0.87, "rev-vdW-DF2": -0.77, "RPBE-D3": -0.88, "HSE06-D3": -0.95}, {"member": "fluorinated rutile TiO₂(110), with 5.2 terminal F and 5.2 bridging F per nm²", "note": "0.9 per nm²; no bond to the surface; counted from a metastable form of the clean slab; its class is unchecked against measurements; its own record has a doubt", "r²SCAN+rVV10": -1.0, "rev-vdW-DF2": -0.9, "RPBE-D3": -0.97, "HSE06-D3": -0.71}], "agreement": {"margin": 0.05, "all methods": {"on_each_member's_sign": {"agree": 3, "disagree": 0}, "on_each_pair's_order": {"agree": 1, "disagree": 1, "too_close_to_tell": 1}}, "rev-vdW-DF2 against r²SCAN+rVV10": {"on_each_member's_sign": {"agree": 3, "disagree": 0}, "on_each_pair's_order": {"agree": 2, "disagree": 0, "too_close_to_tell": 1}, "mean_difference": 0.15, "mean_absolute_difference_as_percent_of_the_mean_size": 14.8, "mean_absolute_difference_in_changes_between_members_as_percent_of_their_mean_size": 50.0}, "RPBE-D3 against r²SCAN+rVV10": {"on_each_member's_sign": {"agree": 3, "disagree": 0}, "on_each_pair's_order": {"agree": 3, "disagree": 0}, "mean_difference": 0.0267, "mean_absolute_difference_as_percent_of_the_mean_size": 3.3, "mean_absolute_difference_in_changes_between_members_as_percent_of_their_mean_size": 23.3}, "HSE06-D3 against r²SCAN+rVV10": {"on_each_member's_sign": {"agree": 3, "disagree": 0}, "on_each_pair's_order": {"agree": 2, "disagree": 1}, "mean_difference": 0.0233, "mean_absolute_difference_as_percent_of_the_mean_size": 16.8, "mean_absolute_difference_in_changes_between_members_as_percent_of_their_mean_size": 143.3}}}]}